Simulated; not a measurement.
{"formula": "BaAg2F8", "space_group": "I-4", "property": "Bader charges", "method": {"name": "r²SCAN, with Bader's analysis of the density", "program": "our DFT code", "known_error": "In our tests on over 100 crystals, our DFT code's and VASP's mean charges of an element differed by 0.01 e in the median, and by about 0.3 e at most, in perchlorates, where our DFT code's match a calculation with all the electrons."}, "notes": ["A Bader charge is not an oxidation state: in a salt it's usually smaller, and in an alloy it also counts how the atoms share the space.", "Our own script averages the atoms' charges, and gives any maximum of the density on a bond between two like atoms of a non-metal or metalloid to those atoms.", "The remaining notes are on the crystal's structure and ground state.", "In our tests on oxides and fluorides of Cu or Ag that is beyond divalent, the gap in r²SCAN was typically 45 to 65% narrower than HSE06's, which may itself be too wide."], "structure": {"cell": {"a": 9.769, "c": 7.175}, "sites": [["Ag", "8g", 0.1607, 0.2166, 0.6182], ["Ba", "2a", 0, 0, 0], ["Ba", "2c", 0, 0.5, 0.25], ["F", "8g", 0.0213, 0.827, 0.7011], ["F", "8g", 0.041, 0.7822, 0.2878], ["F", "8g", 0.105, 0.6065, 0.9562], ["F", "8g", 0.1577, 0.2482, 0.025]], "relaxed_in": "r²SCAN", "starting_structure": "a guess, made by putting other elements into another crystal's structure, and relaxing or resizing it with learned potentials"}, "values": {"mean_charges_e": {"Ag": 1.53, "Ba": 1.78, "F": -0.6}, "mean_basin_volumes_Å3": {"Ag": 15.1, "Ba": 23.3, "F": 14.6}}, "ground_state": {"method": "r²SCAN", "program": "our DFT code", "energy_above_hull_meV_per_atom": 0, "magnetic_order": "none"}, "run_times": {"this_property": ["Our DFT code, r²SCAN single point with Bader charges (22 atoms, 108 k-points): 39 s on 4 vCPUs (AMD EPYC)."]}}